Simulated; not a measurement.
{"formula": "FrTcF8", "space_group": "P4/nmm", "property": "Bader charges", "method": {"name": "r²SCAN, with Bader's analysis of the density", "program": "our DFT code", "known_error": "In our tests on over 100 crystals, our DFT code's and VASP's mean charges of an element differed by 0.01 e in the median, and by about 0.3 e at most, in perchlorates, where our DFT code's match a calculation with all the electrons."}, "notes": ["A Bader charge is not an oxidation state: in a salt it's usually smaller, and in an alloy it also counts how the atoms share the space.", "Our own script averages the atoms' charges, and gives any maximum of the density on a bond between two like atoms of a non-metal or metalloid to those atoms.", "The values leave out spin–orbit coupling.", "The remaining notes are on the crystal's structure and ground state.", "Nearly all the compounds of Fr from which the hull is built are copies of like elements' compounds, so a missing competing phase is likelier than usual.", "The gap of a halide in r²SCAN is typically 25 to 35% too narrow, by our tests."], "structure": {"origin_choice": 2, "cell": {"a": 8.024, "c": 5.091}, "sites": [["Fr", "2a", 0.75, 0.25, 0], ["Tc", "2c", 0.25, 0.25, 0.3813], ["F", "8i", 0.25, 0.0506, 0.5789], ["F", "8j", 0.1095, 0.1095, 0.177]], "relaxed_in": "r²SCAN", "starting_structure": "a guess, made by putting other elements into another crystal's structure, with its cell estimated from like compounds, by learned potentials and a fit to DFT's volumes"}, "values": {"mean_charges_e": {"Fr": 1.0, "Tc": 3.12, "F": -0.51}, "mean_basin_volumes_Å3": {"Fr": 39.1, "Tc": 7.4, "F": 14.6}}, "ground_state": {"method": "r²SCAN", "program": "our DFT code", "energy_above_hull_meV_per_atom": 0, "magnetic_order": "none"}, "run_times": {"this_property": ["Our DFT code, r²SCAN single point with Bader charges (20 atoms, 128 k-points): 40 s on 4 vCPUs (Intel Xeon)."]}}